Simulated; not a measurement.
{"property": "segregation of a dopant, solute or vacancy to a planar fault", "host": "SiC", "host_structure": "zinc-blende", "fault": "intrinsic stacking fault on (1 1 1)", "guest": "N on a site of Si, at a charge of +1", "series": ["Guests on sites of Si at the intrinsic stacking fault on (1 1 1) in zinc-blende SiC"], "definition": "A segregation energy is that of the cell with the guest at a site, less that with it at the reference, 12.9 Å from the fault's middle. A negative one means that the fault binds the guest. The cell has a uniform background of opposite charge, and no free carriers. The record is for this charge alone, which needn't be the stable one. The fault is polar: in r²SCAN an electron's potential energy steps by +0.244 eV across it, as the height rises towards the cation face. So a positive guest lies 0.244 eV higher anywhere below the fault, until free carriers screen the step. Its energies are shifted to count from the crystal on the other side, with the repeated cell's own field taken out. Every method takes r²SCAN's step, so they agree more than they otherwise would. ", "method": "r²SCAN in VASP 6.6.1, with plane waves and PAW, in a fixed periodic cell of 264 sites, in which the faults lie 28 Å apart and the guest 10.7 Å from its images. The learned potential PET-MAD, which knows no charge, relaxed 24 starts, with the guest or its neighbours pushed off each site. r²SCAN relaxed every atom, from each ideal site, shaken and without symmetry. It took the PAW files C, Si and N, and our own optimiser moved the atoms. Any Bader charges are critic2's, on VASP's grid, and any moments are within the PAW spheres. The plane waves had a cutoff of 500 eV, with Gaussian smearing of 0.01 eV, and energies are taken to zero width. The k-mesh was 2×2×1, shifted off Γ. Each final structure was run with and without spin, unless it had closed shells and a gap of over 0.4 eV, and the lower state kept. HSE06 and PBEsol repeated the main sites as single points on r²SCAN's structures, at 500 and 500 eV. The structures were scaled by 1.001 for PBEsol, which brings the pure host to that functional's own volume. HSE06 began from r²SCAN's spin, at the one k-point (¼, ¼, ¼) and with a coarser grid for the orbitals, and its energies add r²SCAN's change from those to its own mesh and grid. There is no spin–orbit coupling, and no vibration or temperature. Neighbours are listed out to 2.30 Å, or to 1.22 times the nearest one's distance if that is more. The clean fault's and the perfect crystal's values are from smaller cells, with their own meshes and cutoffs. VASP's warning BRMIX is harmless where it comes from starting a charged cell with neutral atoms' densities.", "known_errors": "No segregation energy has been checked against a measurement. Wider or longer cells moved ten guests' energies by 0.003 eV (3%) on average, and at most by 0.019. A search with about three times the starts, and harder shakes, changed one of 32 cases drawn at random by over 0.01 eV: an interstitial H, by 0.08. None of those guests had a lone pair. Any checks and tests that are quoted were made in another program, our DFT code, on like cells. On 33 cases in semiconductors, the two programs' segregation energies differed on average by 0.005 eV (2%) in r²SCAN and 0.004 (2%) in HSE06, and at most by 0.04 of 1.5 eV.", "segregation_energy_on_the_site_nearest_the_fault's_middle_eV": {"r2SCAN": 0.141, "HSE06": 0.133, "PBEsol": 0.135}, "agreement": "The methods agree on the sign. They span 0.008, or 6% of their mean size.", "lowest_site_near_the_fault": {"height_ang": 2.83, "segregation_energy_eV": {"r2SCAN": 0.002, "HSE06": -0.006, "PBEsol": -0.004}}, "sites": [{"height_ang": 0.32, "segregation_energy_eV": {"r2SCAN": 0.141, "HSE06": 0.133, "PBEsol": 0.135}, "r2SCAN": {"without_the_guest": {"stacking": "hexagonal", "neighbours_ang": "3 C at 1.886, 1 C at 1.891"}, "neighbours_ang": "3 C at 1.674, 1 C at 1.716", "move_off_the_site_ang": 0.02, "bader_charge_e": -0.6, "gap_on_a_mesh_that_misses_the_band_edges_eV": 1.87}}, {"height_ang": -2.21, "segregation_energy_eV": {"r2SCAN": 0.278, "HSE06": 0.282, "PBEsol": 0.28}, "r2SCAN": {"without_the_guest": {"stacking": "hexagonal", "neighbours_ang": "4 C at 1.888"}, "neighbours_ang": "3 C at 1.685, 1 C at 1.715", "move_off_the_site_ang": 0.01, "bader_charge_e": -0.6, "gap_on_a_mesh_that_misses_the_band_edges_eV": 1.88}}, {"height_ang": 2.83, "segregation_energy_eV": {"r2SCAN": 0.002, "HSE06": -0.006, "PBEsol": -0.004}, "r2SCAN": {"without_the_guest": {"stacking": "cubic", "neighbours_ang": "4 C at 1.885"}, "neighbours_ang": "4 C at 1.681", "move_off_the_site_ang": 0.0, "bader_charge_e": -0.6, "gap_on_a_mesh_that_misses_the_band_edges_eV": 2.06}}, {"height_ang": -4.73, "segregation_energy_eV": {"r2SCAN": 0.259}, "r2SCAN": {"without_the_guest": {"stacking": "cubic", "neighbours_ang": "4 C at 1.885"}, "neighbours_ang": "1 C at 1.683, 3 C at 1.690", "move_off_the_site_ang": 0.01, "bader_charge_e": -0.6, "gap_on_a_mesh_that_misses_the_band_edges_eV": 1.86}}, {"height_ang": -12.27, "segregation_energy_eV": {"r2SCAN": 0.245}, "r2SCAN": {"without_the_guest": {"stacking": "cubic", "neighbours_ang": "4 C at 1.885"}, "neighbours_ang": "1 C at 1.682, 3 C at 1.690", "move_off_the_site_ang": 0.0, "bader_charge_e": -0.6, "gap_on_a_mesh_that_misses_the_band_edges_eV": 1.81}}, {"height_ang": 12.89, "role": "the reference", "stands_at_eV": 0.0, "r2SCAN": {"without_the_guest": {"stacking": "cubic", "neighbours_ang": "4 C at 1.885"}, "neighbours_ang": "1 C at 1.682, 3 C at 1.690", "move_off_the_site_ang": 0.0, "bader_charge_e": -0.6, "gap_on_a_mesh_that_misses_the_band_edges_eV": 1.85}}], "clean_fault_r2SCAN": {"energy_mJ_per_m2": 17.3, "expansion_along_the_normal_ang": 0.017, "volume_for_each_site_ang3": 10.32}, "perfect_crystal_r2SCAN": {"space_group": "F-43m (216)", "unstrained_cell_to_which_the_indices_refer": {"a_ang": 4.354, "b_ang": 4.354, "c_ang": 4.354, "alpha": 90.0, "beta": 90.0, "gamma": 90.0}, "bulk_modulus_at_fixed_shape_and_sites_GPa": 228, "unstrained_gap_on_its_own_denser_mesh_eV": 1.73}, "structures_r2SCAN": {"about": "The atoms are those nearest the guest, in Å from it, with z along the fault's normal.", "cell_ang": [[9.236, -5.333, 0.0], [0.0, 10.665, 0.0], [0.0, 0.0, 27.668]], "at_a_height_of_0.32_ang": ["N 0.000 0.000 0.000", "C 1.367 -0.789 -0.553", "C -1.368 -0.790 -0.554", "C 0.000 1.581 -0.554", "C 0.000 0.000 1.716", "Si 1.503 -0.868 -2.500", "Si -1.504 -0.868 -2.500", "Si -0.001 1.737 -2.500", "Si 3.044 0.037 0.036", "Si 1.554 2.619 0.035", "Si -1.491 -2.655 0.036", "Si 1.490 -2.655 0.036", "Si -3.045 0.037 0.036", "Si -1.555 2.618 0.036", "Si -1.547 -0.893 2.482", "Si 0.000 1.786 2.482", "Si 1.546 -0.893 2.482", "C -0.001 0.000 -3.161"], "at_the_reference": ["N 0.000 0.000 0.000", "C 0.000 0.000 1.682", "C 0.000 -1.592 -0.564", "C 1.380 0.797 -0.565", "C -1.381 0.797 -0.565", "Si 1.544 -0.891 2.464", "Si -1.545 -0.891 2.464", "Si 0.000 1.784 2.464", "Si 1.498 0.866 -2.507", "Si 3.046 -0.030 0.017", "Si -1.550 -2.623 0.018", "Si 0.000 -1.730 -2.507", "Si 1.549 -2.623 0.018", "Si -1.499 0.866 -2.507", "Si 1.497 2.654 0.018", "Si -3.047 -0.030 0.018", "Si -1.498 2.654 0.018"]}, "run_times": ["r²SCAN relaxation of the perfect crystal, in VASP (2 atoms): 102 s on 16 vCPUs (AMD EPYC).", "r²SCAN relaxation of a fault, with single points of it and of the perfect crystal, in VASP, 2 runs (22 to 40 atoms): 481 to 1,114 s each on 32 vCPUs (AMD EPYC).", "a search of a guest's sites and forms on the learned potential PET-MAD (264 atoms): 155 s on 16 vCPUs (AMD EPYC).", "r²SCAN runs of the wide cell without a guest, in VASP, 2 runs (264 atoms): 678 to 3,918 s each on 32 vCPUs (AMD EPYC, Intel Xeon).", "r²SCAN relaxation and single point of a guest at one site, in VASP, 6 runs (264 atoms): 2,375 to 5,602 s each on 32 vCPUs (AMD EPYC, Intel Xeon).", "HSE06 single points on r²SCAN's structures, in VASP, 4 runs (264 atoms): 1,820 to 2,500 s each on 32 vCPUs (AMD EPYC, Intel Xeon).", "PBEsol search for the perfect crystal's volume, in VASP (2 atoms): 15 s on 16 vCPUs (AMD EPYC).", "PBEsol single points on r²SCAN's structures, in VASP, 4 runs (264 atoms): 373 to 529 s each on 32 vCPUs (AMD EPYC)."]}